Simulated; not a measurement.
{"material": "P6₃/mmc Ti₂AlN(0001) on R-3m Ca₂Pt₃O₈(0001)", "family": "metals on semiconductors and insulators", "design": {"substrate": "Ca2Pt3O8", "film": "Ti2AlN", "fit": 1}, "method": "One abrupt interface between two stoichiometric slabs in vacuum, at 0 K, with the film strained to the substrate. Indices are on the axes of each space group's standard setting. Each crystal was relaxed beforehand in r²SCAN+rVV10 in VASP. The learned potential PET-MAD ranked its faces and endings, and with D3 chose the arrangement, and but for magnetic metals and some other magnets set the film's thinning and inner displacements and each slab's far face, which DFT holds as they are. r²SCAN+rVV10 in our DFT code (PAW, 480 eV, dipole correction) relaxed up to 6 Å on each side of the interface, and the same atoms of each slab alone, for up to three pairs of endings. The values are those of the pair with the highest work of separation less the cost of its two cuts, which is the potential's less what the bare slabs gain in DFT. That pair's bare substrate is then looked up in a table, made once beforehand, of the slabs that this library's calculations relaxed for the same cut of that face. The lowest in the same cell and on the same k-mesh is taken, unless one on another mesh, or in a smaller cell that tiles this one, is clearly lower. Any with more paired anions is passed over. The table's slab is run as it stands, in this cell and on this k-mesh, and here it's 0.08 J/m² lower than the search's own. So the work of separation, the substrate's bare levels and the dipole are that slab's. The bare film is the search's own, and may not be its lowest. The field that carries the joined cell's band edges to the interface is still fitted with the search's own slab. Band edges are those of the unstrained bulk crystals in HSE06, plus any spin–orbit shift, lined up by the atoms' potentials in each slab's middle, and followed to the interface along any field there. The spin–orbit shifts of Ca₂Pt₃O₈ are from r²SCAN in VASP.", "check_against_measurements": {"summary": "The barriers were compared with published measurements on 249 pairs, whatever face was measured and with a pair's two barriers related by its measured gap, and were 0.45 eV off for electrons and 0.53 for holes (root mean square), with the largest misses on wide gaps. Their differences between two substrates under one metal beat predicting none, though for electrons only narrowly without the gaps of over 5 eV, but those between two metals on one substrate didn't: they were 0.44 eV off against 0.38, though 70% of those measured at 0.2 eV or more had the right sign. The works were compared with those of 62 pairs, mostly from liquid drops on ceramics or glass and then raised by 28% (the median by which the solid metals' calculated surface energies exceed their liquids' measured surface tensions), and were 0.76 J/m² too high on average, most of all on nitrides, SiC and diamond, and their differences were worse than predicting none (1.04 against 0.54 J/m²). The dipole is unchecked. Where two metals' barriers were calculated to differ by 0.65 eV or more, the measured difference was typically a third of that, so a ranking of metals is the calculation's, and may not hold in real contacts. The 25 electron barriers that were calculated at 0.6 eV or less, with 1.5 eV or more for holes, were 0.5 eV too low on average. About a fifth of the library was added after this comparison: most of its magnets, ordered alloys and semimetals, every crystal of over 24 atoms, and those with Pr, Nd or a noble gas. Eleven electron barriers with those metals, seven of them Cr's, were then 0.77 eV off, or 0.43 without Cr on BN, which was 2.2 eV too low. Three more were stopped unfinished.", "properties": {"electron barrier": {"bar": "missed, with an error in a change of substrate of 0.63 eV, against a bar of 0.40 and 1.31 for predicting no change", "least_change_taken_as_resolved": "0.65 eV"}, "hole barrier": {"bar": "missed, with an error in a change of substrate of 0.80 eV, against a bar of 0.40 and 1.71 for predicting no change", "least_change_taken_as_resolved": "0.8 eV"}}, "failed": {"a barrier's change between two metals on one substrate": "an error of 0.44 eV, against a bar of 0.40 and 0.38 for predicting no change", "work of separation": "an error in a change of 1.04 J/m², against a bar of 0.45 and 0.54 for predicting no change"}}, "known_limit": "Against measurements of liquid metals on crystals with a gap, this method's works of separation did worse than predicting no change. They are those of ideal, clean faces, and can be many times the measured ones, above all on diamond, SiC and nitrides. Our DFT code often warns that a k-mesh, which is shifted off Γ, lacks the crystal's symmetry. For 107 bulk crystals with that warning, the HSE06 gaps were within 0.1 eV of VASP's. Its effect on the slabs is untested.", "warnings": ["Nothing tests how far the two crystals would react in time, or whether this interface could be grown. Other faces, endings or oxygen contents can give very different values."], "caution": "Some of these results are doubtful; see the notes after them.", "substrate": {"formula": "Ca2Pt3O8", "space_group": "R-3m", "lattice_lengths_A": [6.228, 6.228, 15.309], "face": "(0001)", "cells_in_the_ending": 1, "outer_planes_before_relaxing": "Ca, O₄ at 1.2 Å, Pt₃ at 2.2 Å", "on_the_relaxed_bare_face": "each element's outermost atom lies at a depth of 0.0 Å for Ca, 0.7 Å for O and 1.8 Å for Pt", "hse06_gap_eV": 2.94, "r2scan_rvv10_gap_without_spin_orbit_coupling_eV": 1.42, "spin_orbit_coupling_included": true, "bare_ionisation_energy_eV": 4.19, "bare_electron_affinity_eV": 1.26}, "film": {"formula": "Ti2AlN", "space_group": "P6_3/mmc", "lattice_lengths_A": [2.975, 2.975, 13.605], "face": "(0001)", "cells_in_the_ending": 1, "outer_planes_before_relaxing": "Ti, N at 1.2 Å, Ti at 2.3 Å", "on_the_relaxed_bare_face": "each element's outermost atom lies at a depth of 0.0 Å for Ti, 1.1 Å for N and 4.4 Å for Al", "note": "The lattice lengths are the unstrained crystal's, and the bare levels the strained film's.", "bare_work_function_eV": 4.93}, "fit": "4 cells of Ti₂AlN(0001) on 1 of Ca₂Pt₃O₈(0001), with [2-1-10] along [1-210], in 33.6 Å² and 97 atoms; the film is strained by +4.7% and +4.7% in the plane and −2.5% along its normal", "values": {"electron_barrier_eV": 1.7, "hole_barrier_eV": 1.24, "work_of_separation_J_per_m2": 7.9, "shortest_distance_across_A": 2.0, "interface_dipole_eV": 1.97}, "standard_errors": {}, "definitions": {"electron_barrier_eV": "The substrate's conduction edge less the Fermi level.", "hole_barrier_eV": "The Fermi level less the substrate's valence edge.", "work_of_separation_J_per_m2": "The energy to part the interface into two relaxed slabs, with the film still strained.", "shortest_distance_across_A": "The shortest distance between an atom of the substrate and one of the film.", "interface_dipole_eV": "How far joining raises the film's levels against the substrate's, from where a common vacuum level puts them."}, "search": ["the learned potential PET-MAD, with D3's dispersion, relaxed 32 placings of 2 pairs of endings, and has a work of separation of 8.25 J/m² for this one, against its own bare slabs", "Ca₂Pt₃O₈ ends, before relaxing and in one cell of its face, in Ca, O₄ at 1.2 Å, Pt₃ at 2.2 Å", "Ti₂AlN ends, before relaxing and in one cell of its face, in Ti, N at 1.2 Å, Ti at 2.3 Å"], "other_endings": [], "bonding": "shortest distance across 2.00 Å (Ti–O, the film's atom first); contacts within 1.17 times their covalent radii and 0.7 Å of both atoms' shortest: Ti–O 35.7 per nm² at 2.00–2.12 Å", "structure": {"cell_A": [[6.228, 0.0, 0.0], [-3.114, 5.393, 0.0], [0.0, 0.0, 50.4]], "symbols": "Ca O O O O Pt Pt Pt O O O O Ca Ca O O O O Pt Pt Pt O O O O Ca Ca O O O O Pt Pt Pt O O O O Ca Ca O O O O Pt Pt Pt O O O O Ca Ca O O O O Pt Pt Pt O O O O Ca Al Ti N Ti Al Ti N Ti Al Ti N Ti Al Ti N Ti Al Ti N Ti Al Ti N Ti Al Ti N Ti Al Ti N Ti", "substrate_atoms": 65, "positions_from_the_learned_potential_A": [[6.22, 0.0, 6.87], [1.75, 1.01, 7.52], [4.47, 1.02, 7.52], [3.11, 3.38, 7.52], [0.0, 3.6, 7.59], [1.56, 2.7, 8.58], [3.11, 0.01, 8.58], [4.66, 2.7, 8.58], [3.11, 1.8, 9.57], [1.4, 4.41, 9.66], [-1.4, 4.41, 9.66], [-0.0, 1.98, 9.66], [0.0, 0.0, 10.84], [-0.0, 3.6, 11.45], [1.72, 4.59, 12.6], [-1.72, 4.59, 12.6], [0.0, 1.61, 12.6], [3.11, 1.8, 12.72], [4.67, 0.9, 13.69], [3.11, 3.6, 13.69], [1.56, 0.9, 13.69], [0.0, 0.0, 14.65], [4.51, 2.6, 14.78], [1.72, 2.6, 14.78], [3.11, 0.19, 14.78], [0.0, 3.6, 15.91], [3.11, 1.8, 16.57], [-1.39, 2.79, 17.7], [1.39, 2.79, 17.7], [0.0, 5.21, 17.7], [3.11, 5.39, 17.83], [-1.56, 4.49, 18.79], [0.0, 1.8, 18.79], [1.56, 4.49, 18.79], [0.0, 3.6, 19.75], [1.39, 0.8, 19.88], [4.83, 0.8, 19.88], [3.11, 3.78, 19.88], [3.11, 1.8, 21.02], [0.0, 0.0, 21.67], [1.72, 0.99, 22.8], [4.51, 0.99, 22.8], [3.11, 3.41, 22.8], [-0.0, 3.6, 22.93], [1.56, 2.7, 23.89], [3.11, 0.0, 23.89], [-1.56, 2.7, 23.89], [3.11, 1.8, 24.86], [1.39, 4.4, 24.99], [-1.39, 4.4, 24.99], [-0.0, 1.99, 24.99], [-0.0, 0.06, 26.21], [-0.07, 3.5, 26.66], [1.7, 4.5, 27.68], [-1.31, 4.95, 28.21], [-1.02, 1.78, 27.78], [2.36, 2.01, 28.88], [3.58, 0.65, 28.11], [2.05, 4.44, 29.59], [1.01, 0.68, 29.68], [2.11, 4.19, 31.59], [3.65, 1.56, 31.52], [0.45, 1.61, 31.45], [-1.01, 4.11, 31.54], [-1.68, 2.91, 29.56], [3.64, 1.51, 43.53], [2.08, 0.62, 41.34], [2.08, 2.42, 40.22], [3.64, 1.52, 39.12], [2.08, 0.62, 36.94], [3.63, 1.5, 34.77], [2.08, 2.39, 33.68], [2.05, 0.59, 32.15], [0.53, 1.51, 43.53], [5.2, 0.62, 41.34], [-1.03, 2.42, 40.22], [0.52, 1.52, 39.12], [5.2, 0.62, 36.94], [0.54, 1.51, 34.75], [-1.03, 2.41, 33.71], [5.16, 0.62, 32.53], [2.09, 4.21, 43.53], [0.52, 3.31, 41.34], [0.52, 5.11, 40.22], [2.08, 4.21, 39.12], [0.53, 3.31, 36.94], [2.08, 4.22, 34.79], [0.5, 5.12, 33.66], [0.53, 3.34, 32.56], [-1.03, 4.21, 43.53], [3.64, 3.31, 41.34], [-2.59, 5.11, 40.22], [-1.03, 4.21, 39.12], [3.64, 3.31, 36.94], [-1.03, 4.22, 34.77], [-2.57, 5.13, 33.65], [3.63, 3.29, 32.63]], "relaxed_positions_A": [[6.22, 0.0, 6.87], [1.75, 1.01, 7.52], [4.47, 1.02, 7.52], [3.11, 3.38, 7.52], [0.0, 3.6, 7.59], [1.56, 2.7, 8.58], [3.11, 0.01, 8.58], [4.66, 2.7, 8.58], [3.11, 1.8, 9.57], [1.4, 4.41, 9.66], [-1.4, 4.41, 9.66], [-0.0, 1.98, 9.66], [0.0, 0.0, 10.84], [-0.0, 3.6, 11.45], [1.72, 4.59, 12.6], [-1.72, 4.59, 12.6], [0.0, 1.61, 12.6], [3.11, 1.8, 12.72], [4.67, 0.9, 13.69], [3.11, 3.6, 13.69], [1.56, 0.9, 13.69], [0.0, 0.0, 14.65], [4.51, 2.6, 14.78], [1.72, 2.6, 14.78], [3.11, 0.19, 14.78], [0.0, 3.6, 15.91], [3.11, 1.8, 16.57], [-1.39, 2.79, 17.7], [1.39, 2.79, 17.7], [0.0, 5.21, 17.7], [3.11, 5.39, 17.83], [-1.56, 4.49, 18.79], [0.0, 1.8, 18.79], [1.56, 4.49, 18.79], [0.0, 3.6, 19.75], [1.39, 0.8, 19.88], [4.83, 0.8, 19.88], [3.11, 3.78, 19.88], [3.11, 1.8, 21.02], [0.0, 0.0, 21.67], [1.72, 0.99, 22.8], [4.51, 0.99, 22.8], [3.11, 3.41, 22.8], [0.0, 3.6, 22.93], [1.56, 2.7, 23.89], [3.11, 0.0, 23.89], [-1.56, 2.7, 23.89], [3.11, 1.8, 24.86], [1.39, 4.4, 24.99], [-1.39, 4.4, 24.99], [0.0, 1.99, 24.99], [0.01, 0.07, 26.25], [-0.08, 3.51, 26.66], [1.68, 4.49, 27.72], [-1.27, 4.96, 28.15], [-0.96, 1.77, 27.79], [2.37, 2.02, 29.08], [3.62, 0.67, 28.17], [2.2, 4.17, 29.57], [1.06, 0.52, 29.74], [2.32, 3.92, 31.61], [3.89, 1.32, 31.61], [0.65, 1.33, 31.57], [-0.8, 3.87, 31.63], [-1.43, 2.85, 29.63], [3.85, 1.26, 43.67], [2.29, 0.36, 41.48], [2.29, 2.16, 40.36], [3.84, 1.26, 39.26], [2.29, 0.36, 37.08], [3.84, 1.25, 34.9], [2.29, 2.13, 33.78], [2.3, 0.35, 32.47], [0.74, 1.26, 43.67], [5.4, 0.36, 41.48], [-0.83, 2.16, 40.36], [0.73, 1.26, 39.26], [5.4, 0.36, 37.08], [0.74, 1.25, 34.88], [-0.82, 2.15, 33.81], [5.37, 0.37, 32.6], [2.29, 3.95, 43.67], [0.73, 3.06, 41.48], [0.73, 4.86, 40.36], [2.29, 3.96, 39.26], [0.73, 3.06, 37.08], [2.29, 3.96, 34.9], [0.71, 4.87, 33.76], [0.73, 3.07, 32.63], [-0.82, 3.95, 43.67], [3.84, 3.06, 41.48], [-2.38, 4.86, 40.36], [-0.83, 3.96, 39.26], [3.85, 3.06, 37.08], [-0.82, 3.97, 34.89], [-2.37, 4.87, 33.77], [3.85, 3.03, 32.69]], "largest_force_eV_per_A": 0.039}, "notes_on_the_results": {"warnings": ["The joined cell has rearranged, moving an atom of O in Ca₂Pt₃O₈ by 2.4 Å, and another search could end elsewhere.", "The crystals have begun to react or mix, and the values include that. These atoms have lost at least half of their shortest bonds to their own crystal, and are bonded to the other: 2 Pt of Ca₂Pt₃O₈ (from O to Ti), 3 O of Ca₂Pt₃O₈ (from Pt to Ti) and 1 O of Ca₂Pt₃O₈ (from Ca to Ti).", "The method joins the film to the table's slab again only where under 0.5 J/m² of work is left, so this joined cell is the search's own, and may not be the lowest. A lower one would have a higher work, and could have another line-up and dipole.", "The comparison with measurements had each search's own bare slabs and joined cell, so it doesn't test a work that is found this way."]}, "run_times": ["structure search with the learned potential PET-MAD and D3 (97 atoms): 361 s on 16 vCPUs (AMD EPYC).", "r²SCAN+rVV10 potentials and edges of a bulk crystal in our DFT code (13 atoms): 8 s on 16 vCPUs (Intel Xeon).", "HSE06 band edges of a bulk crystal in our DFT code (13 atoms): 10 s on 16 vCPUs (AMD EPYC).", "r²SCAN+rVV10 relaxation of a slab in our DFT code, 3 runs (32 to 97 atoms): 70 to 840 s each on 16 vCPUs (Intel Xeon).", "r²SCAN+rVV10 single point of a slab in our DFT code, 3 runs (32 to 97 atoms): 27 to 560 s each on 16 vCPUs (Intel Xeon).", "r²SCAN+rVV10 single point of the table's slab in our DFT code (65 atoms): 120 s on 16 vCPUs (Intel Xeon).", "HSE06 band edges of Ca₂Pt₃O₈, at listed points and over the zone, in our DFT code (13 atoms): 19 s on 16 vCPUs (AMD EPYC)."]}